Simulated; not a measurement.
{"formula": "AuTeO4", "space_group": "C2/m", "property": "orbital make-up of the electronic states", "method": {"name": "r²SCAN, with Löwdin's projections of the states", "program": "our DFT code", "known_error": "In our tests on 61 crystals, our DFT code and VASP agreed within 0.05 eV on a centre and 1 point on a share nine times in ten, but another choice of orbitals often changes a share by 10 to 60% of itself, and typically moves a centre by 0.1 eV, or by 0.3 for an early metal's d and 0.7 for a metal's p."}, "notes": ["Our DFT code projects the states on free atoms' orbitals, made orthogonal by Löwdin's method, and our own script averages over energy, so counts and shares are approximate.", "A shell's centre is the mean energy of the middle 80% of its filled states, over all its element's atoms, and its marks are the means around their 10% and 90% points. Its count includes its share of the bonds, so a formally empty shell has one too.", "What a shell has below the lowest energy that is counted, as in the 2s bands of N, O and F, is left out, so its count can be short.", "Energies are from the valence-band top, and states are counted down to −12 eV, or −17 for Te 5s. A shell may have gaps between its marks, so its centre is a mean and needn't be a level. Weight in a distant band can pull a mark far out, and the centre too.", "The shares of the highest filled and the lowest empty state are means over any states that are degenerate with them. Those within 0.3 eV can differ, since a flatter band nearby can outweigh that state.", "The rest of the states lies in shells that aren't named, such as most elements' outer s, or in no orbital, as between the atoms. Most metals' empty p shells aren't projected on, so their neighbours' counts and shares take in part of that weight.", "These states are calculated without spin–orbit coupling, which would split Au 5d and Te 5p."], "caution": "The crystal's structure or ground state is in some doubt; see the notes after the results.", "values": {"filled_shells": {"Au 5d": {"electrons_per_atom": 9.1, "centre_eV": -2.93, "lower_mark_eV": -6.6, "upper_mark_eV": -0.9}, "Te 5s": {"electrons_per_atom": 0.7, "centre_eV": -11.36, "lower_mark_eV": -12.9, "upper_mark_eV": -5.6}, "Te 5p": {"electrons_per_atom": 1.3, "centre_eV": -7.26, "lower_mark_eV": -9.1, "upper_mark_eV": -3.5}, "O 2p": {"electrons_per_atom": 4.9, "centre_eV": -4.18, "lower_mark_eV": -7.9, "upper_mark_eV": -1.8}}, "shares_within_0.3_eV_of_the_valence_band_top_percent": {"Au 5d": 50, "O 2p": 30, "the rest": 19}, "shares_within_0.3_eV_of_the_conduction_band_bottom_percent": {"O 2p": 48, "Te 5s": 19, "Au 5d": 19, "Te 5p": 2, "the rest": 12}, "shares_of_the_highest_filled_state_percent": {"Au 5d": 45, "O 2p": 35, "the rest": 20}, "shares_of_the_lowest_empty_state_percent": {"O 2p": 44, "Au 5d": 23, "Te 5s": 20, "the rest": 14}}, "structure": {"cell": {"a": 7.222, "b": 11.765, "c": 4.743, "beta": 130.03}, "sites": [["Au", "2a", 0, 0, 0], ["Au", "2b", 0, 0.5, 0], ["Te", "4f", 0.25, 0.25, 0.5], ["O", "4g", 0, 0.1772, 0], ["O", "4h", 0, 0.3129, 0.5], ["O", "8j", 0.2467, 0.1169, 0.7145]], "relaxed_in": "r²SCAN", "starting_structure": "a guess, made by putting other elements into another crystal's structure, and relaxing or resizing it with learned potentials"}, "ground_state": {"method": "r²SCAN", "program": "our DFT code", "energy_above_hull_meV_per_atom": 61, "magnetic_order": "none"}, "notes_on_the_results": {"notes": ["The remaining notes are on the crystal's structure and ground state.", "The crystal's relaxation began in space group P2_1/c with 24 atoms in the primitive cell, and ended within 0.03 Å of the higher symmetry of space group C2/m.", "In our tests on compounds of Rh, Ir, Pd, Pt or Au with oxygen or a halogen, so narrow a gap in r²SCAN was typically 45 to 65% narrower than HSE06's, which may itself be too wide."]}, "run_times": {"this_property": ["Our DFT code, r²SCAN single point with density of states (12 atoms, 7×7×7 k-mesh, 13×13×13 k-mesh for the density of states): 29 s on 16 vCPUs (AMD EPYC)."]}}